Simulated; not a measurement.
{"formula": "Fr2MgH4", "space_group": "I4/mmm", "property": "band gap", "method": {"name": "HSE06, without phonons or spin–orbit coupling, but for the values that name the coupling", "program": "dft", "known_error": "In our tests on 150 semiconductors to which it gave 1 to 4 eV, HSE06 missed the measured gap by 0.3 eV on average, and was up to about 1 eV too narrow in ionic ones."}, "notes": ["HSE06's band edges were sought on its k-mesh, at points where the ground state's bands lie at or near their edges, and where its own levels pointed to a narrower gap. So a place that symmetry doesn't fix is usually taken from those bands, and is only rough.", "The change that spin–orbit coupling makes to the gap is from HSE06 made self-consistent with it.", "Coordinates of k are in the reciprocal axes of the conventional cell.", "The remaining notes are on the crystal's structure and ground state.", "Nearly all the compounds of Fr from which the hull is built are copies of like elements' compounds, so a missing competing phase is likelier than usual."], "caution": "The crystal's structure or ground state is in some doubt; see the notes after the results.", "structure": {"cell": {"a": 4.348, "c": 15.251}, "sites": [["Fr", "4e", 0, 0, 0.3526], ["Mg", "2a", 0, 0, 0], ["H", "4c", 0, 0.5, 0], ["H", "4e", 0, 0, 0.1261]], "relaxed_in": "r²SCAN", "starting_structure": "a guess, made by putting other elements into another crystal's structure, with its cell estimated from like compounds, by learned potentials and a fit to DFT's volumes"}, "values": {"band_gap_eV": 3.67, "gap_type": "indirect", "valence_top_at": "near k = (0.33, 0, 0)", "conduction_bottom_at": "near k = (0.23, 0.23, 0)", "least_direct_gap_eV": 3.88, "least_direct_gap_at": "near k = (0.19, 0.19, 0)", "band_gap_with_spin_orbit_eV": 3.64, "least_direct_gap_with_spin_orbit_eV": 3.85}, "ground_state": {"method": "r²SCAN", "program": "dft", "energy_above_hull_meV_per_atom": 15, "band_gap_eV": 3.26, "band_gap_with_spin_orbit_eV": 3.24, "magnetic_order": "none"}, "notes_on_the_results": {"notes": ["The remaining notes are on the crystal's structure and ground state.", "Another structure of this formula, one built by analogy with a form of Cs₂MgH₄, in space group Pnma, lies 12 meV per atom below the crystal."]}, "run_times": {"this_property": ["HSE06 single point with band energies, 2 runs (7 atoms): 8 s (32 k-points, bands at 3 k-points) and 18 s (75 k-points, bands at 7 k-points) on 16 vCPUs (Intel Xeon).", "HSE06+SOC single point with band energies (7 atoms, 32 k-points, bands at 3 k-points): 12 min on 16 vCPUs (Intel Xeon).", "Together these used 3.4 vCPU-hours."]}}